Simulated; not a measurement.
{"series": "Pairs of P on a site of In with a defect on a site of In in zinc-blende InP, at the charge +3", "what_changes": "the partner", "about": "These values are gathered from the members' own records, and the series may have further members that aren't given here. A pair of members is compared in the methods that have both. The methods disagree on it if two put it in opposite orders, each by more than any stated margin, and it's otherwise too close to tell if one is within that margin. Signs are counted likewise. A percentage is null where the mean size is within the margin. Agreement between methods doesn't show that they're right.", "quantities": [{"quantity": "the relaxation volume with the Fermi level tied to the conduction band's edge, in Å³", "methods_and_checks": ["Plane-wave PAW DFT, from supercells' stresses, with each method on its own lattice. Against measurements, and as a share of their mean size, HSE06 missed the volumes of 12 dopants in Si, Ge, GaAs and diamond by 20% on average, the pressure shifts of 16 levels in Si, Ge, GaAs and InP by 19%, and the traceless dipoles of 6 defects in Si and diamond by 26%, with every clear sign right. Most of those levels' shifts are largely the band's own. No other host was checked, and so no oxide or nitride."], "members": [{"member": "Si on a site of In", "note": "In the search this pair lay above its separated parts at every Fermi level, so it isn't bound, and would last only while they can't move.", "HSE06": 17.5, "DD-r²SCAN": 17.5, "r²SCAN": 16.8}, {"member": "Sn on a site of In", "note": "In the search this pair lay above its separated parts at every Fermi level, so it isn't bound, and would last only while they can't move. This volume probably depends on the supercell.", "HSE06": 33.9, "DD-r²SCAN": 33.7, "r²SCAN": 33.4}], "agreement": {"margin": 0.7, "all methods": {"on_each_member's_sign": {"agree": 2, "disagree": 0}, "on_each_pair's_order": {"agree": 1, "disagree": 0}}, "DD-r²SCAN against HSE06": {"on_each_member's_sign": {"agree": 2, "disagree": 0}, "on_each_pair's_order": {"agree": 1, "disagree": 0}, "mean_difference": -0.1, "mean_absolute_difference_as_percent_of_the_mean_size": 0.4, "mean_absolute_difference_in_changes_between_members_as_percent_of_their_mean_size": 1.2}, "r²SCAN against HSE06": {"on_each_member's_sign": {"agree": 2, "disagree": 0}, "on_each_pair's_order": {"agree": 1, "disagree": 0}, "mean_difference": -0.6, "mean_absolute_difference_as_percent_of_the_mean_size": 2.3, "mean_absolute_difference_in_changes_between_members_as_percent_of_their_mean_size": 1.2}}}]}